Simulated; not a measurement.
{"material": "P6₃/mmc Pr(0001) on I4₁/amd HfSiO₄(101)", "family": "metals on semiconductors and insulators", "design": {"substrate": "HfSiO4", "film": "Pr", "fit": 1}, "method": "One abrupt interface between two stoichiometric slabs in vacuum, at 0 K, with the film strained to the substrate. Indices are on the axes of each space group's standard setting. Each crystal was relaxed beforehand in r²SCAN+rVV10 in VASP. The learned potential PET-MAD ranked its faces and endings, and with D3 chose the arrangement, and but for magnetic metals and some other magnets set the film's thinning and inner displacements and each slab's far face, which DFT holds as they are. r²SCAN+rVV10 in our DFT code (PAW, 480 eV, dipole correction) relaxed up to 6 Å on each side of the interface, and the same atoms of each slab alone, for up to three pairs of endings. The values are those of the pair with the highest work of separation less the cost of its two cuts, which is the potential's less what the bare slabs gain in DFT. Band edges are those of the unstrained bulk crystals in HSE06, plus any spin–orbit shift from r²SCAN in VASP, lined up by the atoms' potentials in each slab's middle, and followed to the interface along any field there.", "check_against_measurements": {"summary": "The barriers were compared with published measurements on 249 pairs, whatever face was measured and with a pair's two barriers related by its measured gap, and were 0.45 eV off for electrons and 0.53 for holes (root mean square), with the largest misses on wide gaps. Their differences between two substrates under one metal beat predicting none, though for electrons only narrowly without the gaps of over 5 eV, but those between two metals on one substrate didn't: they were 0.44 eV off against 0.38, though 70% of those measured at 0.2 eV or more had the right sign. The works were compared with those of 62 pairs, mostly from liquid drops on ceramics or glass and then raised by 28% (the median by which the solid metals' calculated surface energies exceed their liquids' measured surface tensions), and were 0.76 J/m² too high on average, most of all on nitrides, SiC and diamond, and their differences were worse than predicting none (1.04 against 0.54 J/m²). The dipole is unchecked. Where two metals' barriers were calculated to differ by 0.65 eV or more, the measured difference was typically a third of that, so a ranking of metals is the calculation's, and may not hold in real contacts. The 25 electron barriers that were calculated at 0.6 eV or less, with 1.5 eV or more for holes, were 0.5 eV too low on average. About a fifth of the library was added after this comparison: most of its magnets, ordered alloys and semimetals, every crystal of over 24 atoms, and those with Pr, Nd or a noble gas. Eleven electron barriers with those metals, seven of them Cr's, were then 0.77 eV off, or 0.43 without Cr on BN, which was 2.2 eV too low. Three more were stopped unfinished.", "properties": {"electron barrier": {"bar": "missed, with an error in a change of substrate of 0.63 eV, against a bar of 0.40 and 1.31 for predicting no change", "least_change_taken_as_resolved": "0.65 eV"}, "hole barrier": {"bar": "missed, with an error in a change of substrate of 0.80 eV, against a bar of 0.40 and 1.71 for predicting no change", "least_change_taken_as_resolved": "0.8 eV"}}, "failed": {"a barrier's change between two metals on one substrate": "an error of 0.44 eV, against a bar of 0.40 and 0.38 for predicting no change", "work of separation": "an error in a change of 1.04 J/m², against a bar of 0.45 and 0.54 for predicting no change"}}, "known_limit": "Against measurements of liquid metals on crystals with a gap, this method's works of separation did worse than predicting no change. They are those of ideal, clean faces, and can be many times the measured ones, above all on diamond, SiC and nitrides.", "warnings": ["The 4f electrons of Pr are held in the core, as for a trivalent atom, by pslibrary's PAW files with an added f projector that was set by agreement with VASP.", "Nothing tests how far the two crystals would react in time, or whether this interface could be grown. Other faces, endings or oxygen contents can give very different values."], "caution": "Some of these results are doubtful; see the notes after them.", "substrate": {"formula": "HfSiO4", "space_group": "I4_1/amd", "lattice_lengths_A": [6.557, 6.557, 5.963], "face": "(101)", "cells_in_the_ending": 1, "outer_planes_before_relaxing": "Hf, O₃ at 0.4 Å, SiO at 1.1 Å, SiO at 2.2 Å", "on_the_relaxed_bare_face": "each element's outermost atom lies at a depth of 0.0 Å for O, 0.2 Å for Hf and 0.8 Å for Si", "hse06_gap_eV": 7.29, "r2scan_rvv10_gap_without_spin_orbit_coupling_eV": 6.06, "spin_orbit_coupling_included": true, "bare_ionisation_energy_eV": 7.26, "bare_electron_affinity_eV": -0.03}, "film": {"formula": "Pr", "space_group": "P6_3/mmc", "lattice_lengths_A": [3.727, 3.727, 11.948], "face": "(0001)", "cells_in_the_ending": 1, "outer_planes_before_relaxing": "Pr, Pr at 3.0 Å", "note": "The lattice lengths are the unstrained crystal's, and the bare levels the strained film's.", "bare_work_function_eV": 3.31}, "fit": "7 cells of Pr(0001) on 3 of HfSiO₄(101), with [1-100] along [010], in 87.2 Å² and 208 atoms; the film is strained by +1.9% and +1.6% in the plane and −2.1% along its normal", "values": {"electron_barrier_eV": 2.51, "hole_barrier_eV": 4.78, "work_of_separation_J_per_m2": 1.65, "shortest_distance_across_A": 2.34, "interface_dipole_eV": 0.83}, "standard_errors": {}, "definitions": {"electron_barrier_eV": "The substrate's conduction edge less the Fermi level.", "hole_barrier_eV": "The Fermi level less the substrate's valence edge.", "work_of_separation_J_per_m2": "The energy to part the interface into two relaxed slabs, with the film still strained.", "shortest_distance_across_A": "The shortest distance between an atom of the substrate and one of the film.", "interface_dipole_eV": "How far joining raises the film's levels against the substrate's, from where a common vacuum level puts them."}, "search": ["the learned potential PET-MAD, with D3's dispersion, relaxed 32 placings, and has a work of separation of 1.88 J/m² for this one", "HfSiO₄ ends, before relaxing and in one cell of its face, in Hf, O₃ at 0.4 Å, SiO at 1.1 Å, SiO at 2.2 Å", "Pr ends, before relaxing and in one cell of its face, in Pr, Pr at 3.0 Å", "the potential has no spin, and was given La in place of Pr"], "other_endings": [], "bonding": "shortest distance across 2.34 Å (Pr–O, the film's atom first); contacts within 1.17 times their covalent radii and 0.7 Å of both atoms' shortest: Pr–O 13.8 per nm² at 2.34–2.84 Å, Pr–Si 2.3 per nm² at 3.03–3.12 Å, Pr–Hf 4.6 per nm² at 3.31–3.47 Å", "structure": {"cell_A": [[-3.9, 5.271, 0.0], [-8.737, -10.542, 0.0], [0.0, 0.0, 44.8]], "symbols": "Hf O O O O Si Si O O O O Hf Hf O O O O Si Si O O O O Hf Hf O O O O Si Si O O O O Hf Hf O O O O Si Si O O O O Hf Hf O O O O Si Si O O O O Hf Hf O O O O Si Si O O O O Hf Hf O O O O Si Si O O O O Hf Hf O O O O Si Si O O O O Hf Hf O O O O Si Si O O O O Hf Hf O O O O Si Si O O O O Hf Hf O O O O Si Si O O O O Hf Hf O O O O Si Si O O O O Hf Hf O O O O Si Si O O O O Hf Hf O O O O Si Si O O O O Hf Hf O O O O Si Si O O O O Hf Pr Pr Pr Pr Pr Pr Pr Pr Pr Pr Pr Pr Pr Pr Pr Pr Pr Pr Pr Pr Pr Pr Pr Pr Pr Pr Pr Pr", "substrate_atoms": 180, "positions_from_the_learned_potential_A": [[-2.62, -1.94, 6.71], [-3.99, -0.5, 6.54], [-5.54, 1.6, 6.54], [-4.25, -3.15, 7.0], [-1.06, -0.79, 7.36], [-6.85, -5.07, 7.28], [-4.17, -3.08, 8.58], [-2.84, -2.1, 8.72], [-6.72, -4.97, 8.96], [-5.44, -2.5, 9.39], [-3.99, -4.47, 9.39], [-1.31, -0.97, 9.67], [-5.74, -4.24, 10.75], [-5.55, 2.54, 11.1], [-3.1, -0.78, 11.1], [-0.35, -0.26, 11.36], [-4.27, -3.16, 11.85], [-2.96, -2.19, 11.87], [-0.21, -0.15, 12.97], [-6.03, -4.46, 12.99], [-2.82, -2.09, 13.48], [-7.02, 0.39, 13.77], [-5.58, -1.56, 13.77], [-4.58, -3.38, 14.07], [-1.82, -1.35, 15.18], [-4.88, -5.12, 15.48], [-6.33, -3.17, 15.48], [-3.57, -2.64, 15.77], [-0.37, -0.27, 16.26], [-6.19, -4.58, 16.28], [-3.43, -2.54, 17.38], [-2.13, -1.57, 17.4], [-6.05, -4.47, 17.89], [-4.74, -1.99, 18.18], [-3.29, -3.94, 18.18], [-0.68, -0.5, 18.49], [-5.04, -3.73, 19.59], [-4.88, 3.03, 19.9], [-2.43, -0.29, 19.9], [-6.8, -5.03, 20.18], [-3.59, -2.66, 20.67], [-2.29, -1.69, 20.69], [-6.66, -4.92, 21.79], [-5.35, -3.96, 21.81], [-2.15, -1.59, 22.32], [-6.35, 0.89, 22.59], [-4.91, -1.06, 22.59], [-3.9, -2.89, 22.88], [-1.14, -0.85, 23.98], [-4.2, -4.62, 24.33], [-5.65, -2.66, 24.33], [-2.87, -2.13, 24.64], [-6.82, -5.04, 25.04], [-5.5, -4.07, 25.12], [-2.73, -2.03, 26.25], [-1.43, -1.06, 26.35], [-5.39, -3.98, 26.74], [-4.03, -1.43, 27.03], [-6.44, 1.83, 27.04], [-7.06, -5.21, 27.19], [-9.75, -7.21, 6.71], [-11.12, -5.77, 6.54], [-8.77, -8.94, 6.54], [-2.64, 2.13, 7.0], [-8.19, -6.06, 7.36], [-5.23, 0.2, 7.28], [-2.56, 2.19, 8.58], [-9.96, -7.37, 8.72], [-5.11, 0.3, 8.96], [-3.82, 2.77, 9.39], [-2.38, 0.81, 9.39], [-8.43, -6.24, 9.67], [-4.12, 1.03, 10.75], [-8.78, -8.01, 11.1], [-10.22, -6.05, 11.1], [-7.47, -5.53, 11.36], [-2.65, 2.11, 11.85], [-10.09, -7.46, 11.87], [-7.33, -5.42, 12.97], [-4.41, 0.81, 12.99], [-9.95, -7.36, 13.48], [-1.51, 0.39, 13.77], [-3.97, 3.71, 13.77], [-2.96, 1.89, 14.07], [-8.94, -6.62, 15.18], [-3.27, 0.15, 15.48], [-4.71, 2.1, 15.48], [-1.96, 2.63, 15.77], [-7.49, -5.54, 16.26], [-4.58, 0.69, 16.28], [-10.56, -7.81, 17.38], [-9.25, -6.84, 17.4], [-4.44, 0.8, 17.89], [-3.12, 3.28, 18.18], [-1.68, 1.33, 18.18], [-7.8, -5.77, 18.49], [-3.43, 1.54, 19.59], [-8.11, -7.51, 19.9], [-9.55, -5.56, 19.9], [-5.18, 0.24, 20.18], [-1.98, 2.61, 20.67], [-9.41, -6.96, 20.69], [-5.04, 0.35, 21.79], [-3.74, 1.31, 21.81], [-9.29, -6.87, 22.32], [-0.82, 0.9, 22.61], [-3.29, 4.22, 22.61], [-2.29, 2.38, 22.88], [-8.28, -6.13, 23.96], [-2.57, 0.66, 24.33], [-4.02, 2.62, 24.34], [-9.99, -7.39, 24.7], [-5.2, 0.23, 24.98], [-3.89, 1.19, 25.08], [-9.93, -7.35, 26.32], [-8.64, -6.38, 26.6], [-3.82, 1.25, 26.7], [-11.2, -6.75, 27.16], [-9.74, -8.74, 27.15], [-5.51, -0.01, 27.1], [-8.14, -1.94, 6.71], [-5.61, -5.77, 6.54], [-7.16, -3.67, 6.54], [-9.76, -3.15, 7.0], [-6.58, -0.79, 7.36], [-12.36, -5.07, 7.28], [-9.68, -3.08, 8.58], [-8.35, -2.1, 8.72], [-12.23, -4.97, 8.96], [-7.05, -7.77, 9.39], [-9.5, -4.47, 9.39], [-6.82, -0.97, 9.67], [-11.25, -4.24, 10.75], [-7.16, -2.73, 11.1], [-8.61, -0.78, 11.1], [-5.86, -0.26, 11.36], [-9.78, -3.16, 11.85], [-8.47, -2.19, 11.87], [-5.72, -0.15, 12.97], [-11.54, -4.46, 12.99], [-8.34, -2.09, 13.48], [-8.64, -4.88, 13.77], [-7.19, -6.83, 13.77], [-10.09, -3.38, 14.07], [-7.33, -1.35, 15.18], [-10.4, -5.12, 15.48], [-7.94, -8.44, 15.48], [-9.08, -2.64, 15.77], [-5.88, -0.27, 16.26], [-11.7, -4.58, 16.28], [-8.94, -2.54, 17.38], [-7.64, -1.57, 17.4], [-11.56, -4.47, 17.89], [-6.35, -7.27, 18.18], [-8.8, -3.94, 18.18], [-6.19, -0.5, 18.49], [-10.56, -3.73, 19.59], [-6.5, -2.24, 19.9], [-7.94, -0.29, 19.9], [-12.31, -5.03, 20.18], [-9.1, -2.66, 20.67], [-7.8, -1.69, 20.69], [-12.17, -4.92, 21.79], [-10.86, -3.96, 21.81], [-7.68, -1.6, 22.31], [-7.96, -4.39, 22.6], [-6.53, -6.33, 22.6], [-9.42, -2.89, 22.88], [-6.68, -0.86, 23.96], [-9.69, -4.62, 24.38], [-7.25, -7.92, 24.38], [-8.42, -2.14, 24.61], [-12.3, -5.03, 25.07], [-11.0, -4.06, 25.16], [-8.3, -2.05, 26.22], [-6.99, -1.08, 26.27], [-10.92, -3.99, 26.79], [-5.68, -6.72, 27.01], [-8.1, -3.45, 27.01], [-12.58, -5.22, 27.23], [-10.81, -5.08, 38.26], [-9.5, -6.83, 35.52], [-2.78, 3.08, 32.47], [-9.4, -6.84, 29.36], [-5.13, 3.21, 38.26], [-3.82, 1.46, 35.52], [-5.78, 1.41, 32.23], [-3.14, 1.74, 28.9], [-1.65, 1.7, 38.26], [-0.34, -0.05, 35.52], [-2.81, -0.5, 32.22], [-0.17, -0.12, 30.76], [-4.28, -4.32, 38.26], [-6.87, -0.8, 35.52], [-8.82, -1.42, 32.54], [-6.62, -0.93, 30.47], [-4.7, -0.56, 38.26], [-3.39, -2.31, 35.52], [-5.29, -2.86, 32.63], [-4.27, -3.18, 28.76], [-7.33, -6.58, 38.26], [-9.92, -3.06, 35.52], [-8.11, -8.38, 32.48], [-9.79, -3.16, 28.82], [-7.76, -2.82, 38.26], [-6.45, -4.57, 35.52], [-9.01, -4.91, 32.53], [-6.61, -4.98, 30.72]], "relaxed_positions_A": [[-2.62, -1.94, 6.71], [-3.99, -0.5, 6.54], [-5.54, 1.6, 6.54], [-4.25, -3.15, 7.0], [-1.06, -0.79, 7.36], [-6.85, -5.07, 7.28], [-4.17, -3.08, 8.58], [-2.84, -2.1, 8.72], [-6.72, -4.97, 8.96], [-5.44, -2.5, 9.39], [-3.99, -4.47, 9.39], [-1.31, -0.97, 9.67], [-5.74, -4.24, 10.75], [-5.55, 2.54, 11.1], [-3.1, -0.78, 11.1], [-0.35, -0.26, 11.36], [-4.27, -3.16, 11.85], [-2.96, -2.19, 11.87], [-0.21, -0.15, 12.97], [-6.03, -4.46, 12.99], [-2.82, -2.09, 13.48], [-7.02, 0.39, 13.77], [-5.58, -1.56, 13.77], [-4.58, -3.38, 14.07], [-1.82, -1.35, 15.18], [-4.88, -5.12, 15.48], [-6.33, -3.17, 15.48], [-3.57, -2.64, 15.77], [-0.37, -0.27, 16.26], [-6.19, -4.58, 16.28], [-3.43, -2.54, 17.38], [-2.13, -1.57, 17.4], [-6.05, -4.47, 17.89], [-4.74, -1.99, 18.18], [-3.29, -3.94, 18.18], [-0.68, -0.5, 18.49], [-5.04, -3.73, 19.59], [-4.88, 3.03, 19.9], [-2.43, -0.29, 19.9], [-6.8, -5.03, 20.18], [-3.59, -2.66, 20.67], [-2.29, -1.69, 20.69], [-6.66, -4.92, 21.79], [-5.35, -3.96, 21.81], [-2.14, -1.58, 22.3], [-6.36, 0.89, 22.57], [-4.91, -1.07, 22.56], [-3.89, -2.88, 22.91], [-1.13, -0.84, 24.0], [-4.19, -4.61, 24.32], [-5.63, -2.66, 24.33], [-2.86, -2.12, 24.6], [-6.81, -5.03, 25.03], [-5.5, -4.07, 25.13], [-2.73, -2.03, 26.22], [-1.43, -1.06, 26.28], [-5.36, -3.97, 26.75], [-4.03, -1.44, 26.98], [-6.42, 1.82, 26.96], [-7.02, -5.18, 27.27], [-9.75, -7.21, 6.71], [-11.12, -5.77, 6.54], [-8.77, -8.94, 6.54], [-2.64, 2.13, 7.0], [-8.19, -6.06, 7.36], [-5.23, 0.2, 7.28], [-2.56, 2.19, 8.58], [-9.96, -7.37, 8.72], [-5.11, 0.3, 8.96], [-3.82, 2.77, 9.39], [-2.38, 0.81, 9.39], [-8.43, -6.24, 9.67], [-4.12, 1.03, 10.75], [-8.78, -8.01, 11.1], [-10.22, -6.05, 11.1], [-7.47, -5.53, 11.36], [-2.65, 2.11, 11.85], [-10.09, -7.46, 11.87], [-7.33, -5.42, 12.97], [-4.41, 0.81, 12.99], [-9.95, -7.36, 13.48], [-1.51, 0.39, 13.77], [-3.97, 3.71, 13.77], [-2.96, 1.89, 14.07], [-8.94, -6.62, 15.18], [-3.27, 0.15, 15.48], [-4.71, 2.1, 15.48], [-1.96, 2.63, 15.77], [-7.49, -5.54, 16.26], [-4.58, 0.69, 16.28], [-10.56, -7.81, 17.38], [-9.25, -6.84, 17.4], [-4.44, 0.8, 17.89], [-3.12, 3.28, 18.18], [-1.68, 1.33, 18.18], [-7.8, -5.77, 18.49], [-3.43, 1.54, 19.59], [-8.11, -7.51, 19.9], [-9.55, -5.56, 19.9], [-5.18, 0.24, 20.18], [-1.98, 2.61, 20.67], [-9.41, -6.96, 20.69], [-5.04, 0.35, 21.79], [-3.74, 1.31, 21.81], [-9.27, -6.86, 22.32], [-0.83, 0.9, 22.59], [-3.28, 4.21, 22.59], [-2.28, 2.39, 22.91], [-8.26, -6.11, 24.0], [-2.56, 0.67, 24.33], [-4.0, 2.62, 24.33], [-9.98, -7.39, 24.67], [-5.19, 0.23, 24.95], [-3.89, 1.19, 25.1], [-9.93, -7.34, 26.3], [-8.63, -6.37, 26.56], [-3.82, 1.23, 26.71], [-11.2, -6.75, 27.12], [-9.72, -8.72, 27.14], [-5.51, -0.02, 27.13], [-8.14, -1.94, 6.71], [-5.61, -5.77, 6.54], [-7.16, -3.67, 6.54], [-9.76, -3.15, 7.0], [-6.58, -0.79, 7.36], [-12.36, -5.07, 7.28], [-9.68, -3.08, 8.58], [-8.35, -2.1, 8.72], [-12.23, -4.97, 8.96], [-7.05, -7.77, 9.39], [-9.5, -4.47, 9.39], [-6.82, -0.97, 9.67], [-11.25, -4.24, 10.75], [-7.16, -2.73, 11.1], [-8.61, -0.78, 11.1], [-5.86, -0.26, 11.36], [-9.78, -3.16, 11.85], [-8.47, -2.19, 11.87], [-5.72, -0.15, 12.97], [-11.54, -4.46, 12.99], [-8.34, -2.09, 13.48], [-8.64, -4.88, 13.77], [-7.19, -6.83, 13.77], [-10.09, -3.38, 14.07], [-7.33, -1.35, 15.18], [-10.4, -5.12, 15.48], [-7.94, -8.44, 15.48], [-9.08, -2.64, 15.77], [-5.88, -0.27, 16.26], [-11.7, -4.58, 16.28], [-8.94, -2.54, 17.38], [-7.64, -1.57, 17.4], [-11.56, -4.47, 17.89], [-6.35, -7.27, 18.18], [-8.8, -3.94, 18.18], [-6.19, -0.5, 18.49], [-10.56, -3.73, 19.59], [-6.5, -2.24, 19.9], [-7.94, -0.29, 19.9], [-12.31, -5.03, 20.18], [-9.1, -2.66, 20.67], [-7.8, -1.69, 20.69], [-12.17, -4.92, 21.79], [-10.86, -3.96, 21.81], [-7.67, -1.6, 22.3], [-7.97, -4.39, 22.58], [-6.53, -6.34, 22.58], [-9.42, -2.89, 22.91], [-6.67, -0.86, 23.97], [-9.69, -4.61, 24.37], [-7.24, -7.91, 24.38], [-8.41, -2.14, 24.58], [-12.3, -5.02, 25.04], [-11.0, -4.06, 25.17], [-8.31, -2.06, 26.2], [-6.99, -1.09, 26.23], [-10.92, -4.01, 26.79], [-5.69, -6.73, 26.96], [-8.11, -3.46, 26.97], [-12.6, -5.23, 27.27], [-10.88, -5.25, 38.33], [-9.58, -7.0, 35.59], [-2.87, 3.16, 32.62], [-9.31, -6.92, 29.23], [-5.2, 3.04, 38.33], [-3.89, 1.29, 35.59], [-6.03, 1.31, 32.34], [-3.21, 1.83, 28.88], [-1.72, 1.53, 38.33], [-0.42, -0.22, 35.59], [-2.83, -0.43, 32.43], [-0.25, -0.16, 30.6], [-4.35, -4.49, 38.33], [-6.95, -0.97, 35.59], [-9.04, -1.36, 32.67], [-6.69, -1.0, 30.21], [-4.78, -0.73, 38.33], [-3.47, -2.48, 35.59], [-5.56, -2.63, 32.79], [-4.17, -3.16, 28.75], [-7.41, -6.75, 38.33], [-10.0, -3.23, 35.59], [-8.23, -8.49, 32.58], [-9.8, -3.14, 28.79], [-7.83, -2.99, 38.33], [-6.52, -4.74, 35.59], [-8.98, -4.96, 32.73], [-6.76, -4.92, 30.56]], "largest_force_eV_per_A": 0.133}, "notes_on_the_results": {"warnings": ["The joined cell has rearranged, moving an atom of Pr in Pr by 1.3 Å, and another search could end elsewhere.", "In the joined cell, through much of the slab of Pr, some distances between neighbours have changed by about 0.4 Å beyond any strain, so it may no longer have the structure that is named.", "Relaxation hadn't settled in the joined cell (0.13 eV/Å)."]}, "run_times": ["structure search with the learned potential PET-MAD and D3 (208 atoms): 724 s on 16 vCPUs (AMD EPYC).", "r²SCAN+rVV10 potentials and edges of a bulk crystal in our DFT code (12 atoms): 7 s on 16 vCPUs (AMD EPYC).", "HSE06 band edges of a bulk crystal in our DFT code (12 atoms): 29 s on 16 vCPUs (Intel Xeon).", "r²SCAN+rVV10 relaxation of a slab in our DFT code, 4 runs (28 to 208 atoms): 142 to 12,113 s each on 16 vCPUs (AMD EPYC, Intel Xeon).", "r²SCAN+rVV10 single point of a slab in our DFT code (208 atoms): 5,862 s on 60 vCPUs (Intel Xeon).", "r²SCAN+rVV10 relaxation of a slab in our DFT code (180 atoms): 383 s on 16 vCPUs (AMD EPYC).", "r²SCAN+rVV10 single point of a slab in our DFT code (180 atoms): 525 s on 16 vCPUs (AMD EPYC).", "r²SCAN+rVV10 single point of a slab in our DFT code (28 atoms): 180 s on 16 vCPUs (AMD EPYC)."]}